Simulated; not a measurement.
{"formula": "Ra2CdRuO6", "space_group": "Fm-3m", "property": "magnetocrystalline anisotropy and orbital moments", "method": {"name": "r²SCAN with spin–orbit coupling, by second variation with a local stand-in for r²SCAN's exchange–correlation kernel in the spins' response", "program": "dft", "known_error": "On 20 ferromagnetic metals in our tests, given their measured structures and orders, it had the measured easy direction for 15 and the anisotropy constant within a factor of two for 10, but another order can reverse its sign."}, "notes": ["These values belong to the calculated collinear order, which may well not be the real one, and another order would have others.", "The finest k-mesh has 1,176 points, with 164 empty bands and a smearing of 0.1 eV.", "The remaining notes are on the crystal's structure and ground state.", "Nearly all the compounds of Ra from which the hull is built are copies of like elements' compounds, so a missing competing phase is likelier than usual.", "Without a U, r²SCAN can turn an insulating oxide or halide with moments into a metal.", "The magnetic orders were compared without spin–orbit coupling, which is strong on Ru, and can change which is lowest.", "r²SCAN can give a metal moments that are too large, or that the real one lacks, and can choose the wrong order."], "caution": "The crystal's structure or ground state is in some doubt; see the notes after the results.", "structure": {"cell": {"a": 8.399}, "sites": [["Ra", "8c", 0.25, 0.25, 0.25], ["Cd", "4a", 0, 0, 0], ["Ru", "4b", 0.5, 0.5, 0.5], ["O", "24e", 0.2708, 0, 0]], "relaxed_in": "r²SCAN", "starting_structure": "a guess, made by putting other elements into another crystal's structure, with its cell estimated from like compounds, by learned potentials and a fit to DFT's volumes"}, "values": {"anisotropy_constant_MJ_per_m3": null}, "ground_state": {"method": "r²SCAN", "program": "dft", "energy_above_hull_meV_per_atom": 0, "magnetic_order": "antiferromagnetic", "kind_of_order_is_decided_in_this_method": false}, "notes_on_the_results": {"notes": ["None of the figures below is given as a value, since it is an oxide or a halide that comes out as a metal, which is often false and then spoils the anisotropy.", "Spin–orbit coupling is added to the collinear state by second variation. In r²SCAN the spin moments within atomic spheres are Ru ±1.06, O ±0.07 μB.", "The easiest direction comes out as [1 −1 −1]. Spins along [211] cost 3.29 meV per magnetic atom more, and along [0 1 −1], the hardest, 3.30. The barrier between the first two is K = 3.56 MJ/m³, to within about 0.10 from the k-points and their smearing.", "Orbital moments within atomic spheres, in second variation, with the spins along [1 −1 −1] and then along [211], and positive where parallel to the atom's spin: Ru −0.033 and −0.011 μB.", "In the calculated order, spins are parallel out to 5.93 Å, and opposed in all of the Ru–Ru pairs at 5.95 Å and in all at 8.40 Å. The real crystal's pattern can be another.", "The remaining notes are on the crystal's structure and ground state.", "The crystal's relaxation began in space group C2/m with 10 atoms in the primitive cell, and ended within 0.03 Å of the higher symmetry of space group Fm-3m.", "The magnetic order is undecided, since the lowest states are too close to rank with confidence."]}, "run_times": {"this_property": ["r²SCAN single point with force-theorem magnetic anisotropy, 2 runs (20 atoms, 147 k-points, spin-polarised): 89 s and 11 min (1,176-point k-mesh for the non-self-consistent bands) on 16 vCPUs (Intel Xeon).", "pymatgen, Ewald sums of magnetic dipoles: 1 s on 4 vCPUs (Intel Xeon).", "Together these used 3.4 vCPU-hours."]}}